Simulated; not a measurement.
{"series": "The (31-43) twin boundary in WC type crystals", "what_changes": "the crystal", "about": "These values are gathered from the members' own records, and the series may have further members that aren't given here. A pair of members is compared in the methods that have both. The methods disagree on it if two put it in opposite orders, each by more than any stated margin, and it's otherwise too close to tell if one is within that margin. Signs are counted likewise. A percentage is null where the mean size is within the margin. Agreement between methods doesn't show that they're right.", "quantities": [{"quantity": "the boundary's energy, in J/m²", "methods_and_checks": ["DFT at 0 K in the DFT code, on the lowest form that a search with potentials found, but for any that was set aside. r²SCAN relaxed it, and PBEsol and RPBE are single points, scaled to their own bulk volumes. The boundary has the crystal's own composition. The parted faces keep the boundary's repeat, with no larger reconstruction, and may keep part of the boundary. A larger repeat or a further search may find a weaker cut. Our energies of conducting compounds' boundaries have no lab check, as we found no usable measurement."], "members": [{"member": "MoP", "r²SCAN": 1.794, "PBEsol": 1.79, "RPBE": 1.605}, {"member": "TaN", "note": "Few or none of the search's random starts led straight to this form, so a lower one may well exist.", "r²SCAN": 3.528, "PBEsol": 3.53, "RPBE": 2.972}, {"member": "WC", "r²SCAN": 3.617, "PBEsol": 3.606, "RPBE": 3.313}], "agreement": {"margin": 0.02, "all methods": {"on_each_member's_sign": {"agree": 3, "disagree": 0}, "on_each_pair's_order": {"agree": 3, "disagree": 0}}, "PBEsol against r²SCAN": {"on_each_member's_sign": {"agree": 3, "disagree": 0}, "on_each_pair's_order": {"agree": 3, "disagree": 0}, "mean_difference": -0.00433, "mean_absolute_difference_as_percent_of_the_mean_size": 0.2, "mean_absolute_difference_in_changes_between_members_as_percent_of_their_mean_size": 0.7}, "RPBE against r²SCAN": {"on_each_member's_sign": {"agree": 3, "disagree": 0}, "on_each_pair's_order": {"agree": 3, "disagree": 0}, "mean_difference": -0.35, "mean_absolute_difference_as_percent_of_the_mean_size": 11.7, "mean_absolute_difference_in_changes_between_members_as_percent_of_their_mean_size": 20.1}}}, {"quantity": "the work of separation, in J/m²", "methods_and_checks": ["DFT at 0 K in the DFT code, on the lowest form that a search with potentials found, but for any that was set aside. r²SCAN relaxed it, and PBEsol and RPBE are single points, scaled to their own bulk volumes. The boundary has the crystal's own composition. The parted faces keep the boundary's repeat, with no larger reconstruction, and may keep part of the boundary. A larger repeat or a further search may find a weaker cut. Our energies of conducting compounds' boundaries have no lab check, as we found no usable measurement."], "members": [{"member": "MoP", "r²SCAN": 2.77, "PBEsol": 3.23, "RPBE": 2.31}, {"member": "TaN", "note": "Few or none of the search's random starts led straight to this form, so a lower one may well exist.", "r²SCAN": 3.42, "PBEsol": 3.64, "RPBE": 2.76}, {"member": "WC", "r²SCAN": 5.02, "PBEsol": 5.38, "RPBE": 4.27}], "agreement": {"margin": 0.04, "all methods": {"on_each_member's_sign": {"agree": 3, "disagree": 0}, "on_each_pair's_order": {"agree": 3, "disagree": 0}}, "PBEsol against r²SCAN": {"on_each_member's_sign": {"agree": 3, "disagree": 0}, "on_each_pair's_order": {"agree": 3, "disagree": 0}, "mean_difference": 0.347, "mean_absolute_difference_as_percent_of_the_mean_size": 9.3, "mean_absolute_difference_in_changes_between_members_as_percent_of_their_mean_size": 10.7}, "RPBE against r²SCAN": {"on_each_member's_sign": {"agree": 3, "disagree": 0}, "on_each_pair's_order": {"agree": 3, "disagree": 0}, "mean_difference": -0.623, "mean_absolute_difference_as_percent_of_the_mean_size": 16.7, "mean_absolute_difference_in_changes_between_members_as_percent_of_their_mean_size": 12.9}}}, {"quantity": "the excess volume, in Å³/Å²", "methods_and_checks": ["DFT at 0 K in the DFT code, on the lowest form that a search with potentials found, but for any that was set aside. r²SCAN relaxed it, and PBEsol and RPBE are single points, scaled to their own bulk volumes. The boundary has the crystal's own composition. The parted faces keep the boundary's repeat, with no larger reconstruction, and may keep part of the boundary. A larger repeat or a further search may find a weaker cut. Our energies of conducting compounds' boundaries have no lab check, as we found no usable measurement."], "members": [{"member": "MoP", "r²SCAN": 0.25}, {"member": "TaN", "note": "Few or none of the search's random starts led straight to this form, so a lower one may well exist.", "r²SCAN": 0.68}, {"member": "WC", "r²SCAN": 0.24}]}]}